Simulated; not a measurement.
{"material": "P6₃/mmc Ta₄AlC₃(0001) on I4/mmm RbAgO(110)", "family": "metals on semiconductors and insulators", "design": {"substrate": "RbAgO", "film": "Ta4AlC3", "fit": 1}, "method": "One abrupt interface between two stoichiometric slabs in vacuum, at 0 K, with the film strained to the substrate. Indices are on the axes of each space group's standard setting. Each crystal was relaxed beforehand in r²SCAN+rVV10 in VASP. The learned potential PET-MAD ranked its faces and endings, and with D3 chose the arrangement, and but for magnetic metals and some other magnets set the film's thinning and inner displacements and each slab's far face, which DFT holds as they are. r²SCAN+rVV10 in our DFT code (PAW, 480 eV, dipole correction) relaxed up to 6 Å on each side of the interface, and the same atoms of each slab alone, for up to three pairs of endings. The values are those of the pair with the highest work of separation less the cost of its two cuts, which is the potential's less what the bare slabs gain in DFT. Band edges are those of the unstrained bulk crystals in HSE06, plus any spin–orbit shift from r²SCAN in VASP, lined up by the atoms' potentials in each slab's middle, and followed to the interface along any field there.", "check_against_measurements": {"summary": "The barriers were compared with published measurements on 249 pairs, whatever face was measured and with a pair's two barriers related by its measured gap, and were 0.45 eV off for electrons and 0.53 for holes (root mean square), with the largest misses on wide gaps. Their differences between two substrates under one metal beat predicting none, though for electrons only narrowly without the gaps of over 5 eV, but those between two metals on one substrate didn't: they were 0.44 eV off against 0.38, though 70% of those measured at 0.2 eV or more had the right sign. The works were compared with those of 62 pairs, mostly from liquid drops on ceramics or glass and then raised by 28% (the median by which the solid metals' calculated surface energies exceed their liquids' measured surface tensions), and were 0.76 J/m² too high on average, most of all on nitrides, SiC and diamond, and their differences were worse than predicting none (1.04 against 0.54 J/m²). The dipole is unchecked. Where two metals' barriers were calculated to differ by 0.65 eV or more, the measured difference was typically a third of that, so a ranking of metals is the calculation's, and may not hold in real contacts. The 25 electron barriers that were calculated at 0.6 eV or less, with 1.5 eV or more for holes, were 0.5 eV too low on average. About a fifth of the library was added after this comparison: most of its magnets, ordered alloys and semimetals, every crystal of over 24 atoms, and those with Pr, Nd or a noble gas. Eleven electron barriers with those metals, seven of them Cr's, were then 0.77 eV off, or 0.43 without Cr on BN, which was 2.2 eV too low. Three more were stopped unfinished.", "properties": {"electron barrier": {"bar": "missed, with an error in a change of substrate of 0.63 eV, against a bar of 0.40 and 1.31 for predicting no change", "least_change_taken_as_resolved": "0.65 eV"}, "hole barrier": {"bar": "missed, with an error in a change of substrate of 0.80 eV, against a bar of 0.40 and 1.71 for predicting no change", "least_change_taken_as_resolved": "0.8 eV"}}, "failed": {"a barrier's change between two metals on one substrate": "an error of 0.44 eV, against a bar of 0.40 and 0.38 for predicting no change", "work of separation": "an error in a change of 1.04 J/m², against a bar of 0.45 and 0.54 for predicting no change"}}, "known_limit": "Against measurements of liquid metals on crystals with a gap, this method's works of separation did worse than predicting no change. They are those of ideal, clean faces, and can be many times the measured ones, above all on diamond, SiC and nitrides. Our DFT code often warns that a k-mesh, which is shifted off Γ, lacks the crystal's symmetry. For 107 bulk crystals with that warning, the HSE06 gaps were within 0.1 eV of VASP's. Its effect on the slabs is untested.", "warnings": ["Nothing tests how far the two crystals would react in time, or whether this interface could be grown. Other faces, endings or oxygen contents can give very different values."], "caution": "Some of these results are doubtful; see the notes after them.", "substrate": {"formula": "RbAgO", "space_group": "I4/mmm", "lattice_lengths_A": [9.968, 9.968, 5.746], "face": "(110)", "cells_in_the_ending": 1, "outer_planes_before_relaxing": "Rb₂AgO₂, Ag₂ at 2.2 Å", "on_the_relaxed_bare_face": "each element's outermost atom lies at a depth of 0.0 Å for Rb, 0.2 Å for Ag and 0.3 Å for O", "hse06_gap_eV": 2.88, "r2scan_rvv10_gap_without_spin_orbit_coupling_eV": 1.83, "spin_orbit_coupling_included": true, "bare_ionisation_energy_eV": 4.04, "bare_electron_affinity_eV": 1.16}, "film": {"formula": "Ta4AlC3", "space_group": "P6_3/mmc", "lattice_lengths_A": [3.118, 3.118, 24.13], "face": "(0001)", "cells_in_the_ending": 1, "outer_planes_before_relaxing": "Ta, C at 1.2 Å, Ta at 2.5 Å", "on_the_relaxed_bare_face": "each element's outermost atom lies at a depth of 0.0 Å for Ta, 1.1 Å for C and 9.7 Å for Al", "note": "The lattice lengths are the unstrained crystal's, and the bare levels the strained film's.", "bare_work_function_eV": 4.92}, "fit": "14 cells of Ta₄AlC₃(0001) on 3 of RbAgO(110), with [7-5-20] along [1-13], in 121.5 Å² and 220 atoms; the film is strained by +4.6% and −1.5% in the plane and −1.2% along its normal", "values": {"electron_barrier_eV": 0.75, "hole_barrier_eV": 2.13, "work_of_separation_J_per_m2": 2.91, "shortest_distance_across_A": 2.1, "interface_dipole_eV": 3.01}, "standard_errors": {}, "definitions": {"electron_barrier_eV": "The substrate's conduction edge less the Fermi level.", "hole_barrier_eV": "The Fermi level less the substrate's valence edge.", "work_of_separation_J_per_m2": "The energy to part the interface into two relaxed slabs, with the film still strained.", "shortest_distance_across_A": "The shortest distance between an atom of the substrate and one of the film.", "interface_dipole_eV": "How far joining raises the film's levels against the substrate's, from where a common vacuum level puts them."}, "search": ["the learned potential PET-MAD, with D3's dispersion, relaxed 32 placings of 2 pairs of endings, and has a work of separation of 3.23 J/m² for this one", "RbAgO ends, before relaxing and in one cell of its face, in Rb₂AgO₂, Ag₂ at 2.2 Å", "Ta₄AlC₃ ends, before relaxing and in one cell of its face, in Ta, C at 1.2 Å, Ta at 2.5 Å"], "other_endings": ["in the same DFT with Ta₄AlC₃ ending in Al, Ta at 2.2 Å, which ranks 0.26 J/m² behind: electron barrier 0.25 eV, hole barrier 2.63 eV, dipole +3.02 eV and work of separation 2.65 J/m², with a bare work function of 4.42 eV for Ta₄AlC₃ and Al–O nearest across (its joined cell's furthest atom, of Ag, moved 3.20 Å; less sure, for charge in r²SCAN's own bands, a rearranged joined cell and the start of a reaction or of mixing)"], "bonding": "shortest distance across 2.10 Å (Ta–O, the film's atom first); contacts within 1.17 times their covalent radii and 0.7 Å of both atoms' shortest: Ta–O 14.8 per nm² at 2.10–2.22 Å, Ta–Ag 3.3 per nm² at 2.82–2.96 Å", "structure": {"cell_A": [[8.618, 7.048, 0.0], [-8.618, 7.048, 0.0], [0.0, 0.0, 44.8]], "symbols": "Rb Rb Ag O O Ag Ag O O Ag Rb Rb Rb Rb Ag O O Ag Ag O O Ag Rb Rb Rb Rb Ag O O Ag Ag O O Ag Rb Rb Rb Rb Ag O O Ag Ag O O Ag Rb Rb Rb Rb Ag O O Ag Ag O O Ag Rb Rb Rb Rb Ag O O Ag Ag O O Ag Rb Rb Rb Rb Ag O O Ag Ag O O Ag Rb Rb Rb Rb Ag O O Ag Ag O O Ag Rb Rb Rb Rb Ag O O Ag Ag O O Ag Rb Rb Al Ta C Ta C Ta C Ta Al Ta C Ta C Ta C Ta Al Ta C Ta C Ta C Ta Al Ta C Ta C Ta C Ta Al Ta C Ta C Ta C Ta Al Ta C Ta C Ta C Ta Al Ta C Ta C Ta C Ta Al Ta C Ta C Ta C Ta Al Ta C Ta C Ta C Ta Al Ta C Ta C Ta C Ta Al Ta C Ta C Ta C Ta Al Ta C Ta C Ta C Ta Al Ta C Ta C Ta C Ta Al Ta C Ta C Ta C Ta", "substrate_atoms": 108, "positions_from_the_learned_potential_A": [[2.88, 9.34, 6.89], [0.01, 11.8, 6.89], [0.0, 7.05, 7.19], [0.0, 9.1, 7.22], [-5.74, 4.99, 7.22], [-5.74, 4.98, 9.26], [0.0, 9.12, 9.26], [-5.75, 5.0, 11.31], [-0.0, 9.09, 11.31], [0.0, 7.05, 11.32], [-0.0, 11.89, 11.47], [2.87, 9.26, 11.47], [0.0, 9.26, 14.1], [-5.75, 4.84, 14.1], [-2.87, 7.05, 14.26], [2.87, 9.09, 14.27], [-0.0, 12.05, 14.27], [0.0, 12.04, 16.31], [2.87, 9.1, 16.31], [-0.0, 12.05, 18.36], [2.87, 9.09, 18.36], [-2.87, 7.05, 18.37], [-5.75, 4.84, 18.52], [0.0, 9.26, 18.52], [2.87, 9.26, 21.15], [-0.0, 11.89, 21.15], [-0.0, 7.05, 21.1], [0.03, 9.1, 21.4], [-5.7, 5.04, 21.81], [-5.97, 6.08, 23.76], [0.05, 8.39, 23.48], [-4.78, 4.88, 27.1], [-1.19, 10.01, 27.09], [0.03, 7.05, 25.93], [0.05, 11.57, 25.0], [3.06, 8.76, 25.05], [-2.87, 9.34, 6.89], [2.88, 4.75, 6.89], [-5.74, 7.05, 7.19], [-5.74, 9.1, 7.22], [5.75, 4.99, 7.22], [5.75, 4.98, 9.26], [-5.74, 9.12, 9.26], [5.75, 5.0, 11.31], [-5.75, 9.09, 11.31], [-5.75, 7.05, 11.32], [2.87, 4.84, 11.47], [-2.87, 9.26, 11.47], [-5.75, 9.26, 14.1], [5.75, 4.84, 14.1], [0.0, 0.0, 14.26], [-2.87, 9.09, 14.27], [2.87, 5.0, 14.27], [2.87, 4.99, 16.31], [-2.87, 9.1, 16.31], [2.87, 5.0, 18.36], [-2.87, 9.09, 18.36], [0.0, 0.0, 18.37], [5.75, 4.84, 18.52], [-5.75, 9.26, 18.52], [-2.87, 9.26, 21.15], [2.87, 4.84, 21.15], [-5.69, 7.04, 21.24], [-5.74, 9.11, 21.28], [5.74, 4.97, 21.24], [5.82, 5.34, 23.38], [-5.93, 8.73, 23.42], [-4.27, 10.45, 27.08], [1.3, 3.89, 27.09], [-6.25, 7.73, 25.98], [2.89, 4.82, 24.98], [-2.92, 9.0, 25.06], [0.0, 2.29, 6.89], [-2.87, 4.75, 6.89], [5.75, 7.05, 7.19], [5.75, 9.1, 7.22], [0.01, 4.99, 7.22], [0.01, 4.98, 9.26], [5.75, 9.12, 9.26], [-0.0, 5.0, 11.31], [5.75, 9.09, 11.31], [5.75, 7.05, 11.32], [-2.87, 4.84, 11.47], [0.0, 2.21, 11.47], [5.75, 9.26, 14.1], [-0.0, 4.84, 14.1], [2.87, 7.05, 14.26], [0.0, 2.05, 14.27], [-2.87, 5.0, 14.27], [-2.87, 4.99, 16.31], [-0.0, 2.06, 16.31], [-2.87, 5.0, 18.36], [0.0, 2.05, 18.36], [2.87, 7.05, 18.37], [-0.0, 4.84, 18.52], [5.75, 9.26, 18.52], [0.0, 2.21, 21.15], [-2.87, 4.84, 21.15], [5.71, 7.04, 21.19], [5.74, 9.04, 21.77], [-0.05, 5.0, 21.4], [-0.1, 5.72, 23.49], [5.94, 7.99, 23.7], [-1.78, 4.36, 27.09], [4.95, 9.12, 27.1], [6.11, 6.3, 25.93], [-3.26, 4.58, 24.82], [-0.23, 2.63, 25.09], [3.51, 8.39, 37.91], [4.92, 7.21, 35.74], [3.27, 6.53, 34.57], [3.46, 8.37, 33.29], [4.87, 7.17, 32.01], [3.22, 6.47, 30.67], [3.38, 8.32, 29.45], [4.79, 7.23, 28.23], [1.66, 5.87, 37.91], [3.08, 4.69, 35.74], [1.42, 4.01, 34.57], [1.62, 5.85, 33.29], [3.02, 4.66, 32.02], [1.34, 4.02, 30.7], [1.54, 5.82, 29.43], [2.97, 4.59, 28.3], [-0.18, 3.35, 37.91], [1.23, 2.18, 35.74], [-0.43, 1.49, 34.57], [-0.23, 3.33, 33.29], [1.17, 2.14, 32.0], [-0.5, 1.46, 30.69], [-0.29, 3.32, 29.42], [1.11, 2.14, 28.3], [6.59, 7.88, 37.91], [8.0, 6.71, 35.74], [6.35, 6.02, 34.57], [6.54, 7.86, 33.29], [7.94, 6.67, 32.0], [6.27, 5.97, 30.65], [6.47, 7.8, 29.41], [7.92, 6.67, 28.26], [0.43, 8.89, 37.91], [1.85, 7.71, 35.74], [0.19, 7.03, 34.57], [0.39, 8.87, 33.29], [1.79, 7.68, 32.0], [0.1, 6.97, 30.68], [0.3, 8.83, 29.44], [1.71, 7.62, 28.32], [-1.41, 6.37, 37.91], [0.0, 5.2, 35.74], [-1.66, 4.51, 34.57], [-1.46, 6.35, 33.29], [-0.06, 5.17, 32.02], [-1.7, 4.5, 30.67], [-1.51, 6.32, 29.41], [-0.11, 5.12, 28.16], [-3.26, 3.85, 37.91], [-1.85, 2.68, 35.74], [5.11, 9.05, 34.57], [-3.31, 3.84, 33.29], [-1.9, 2.65, 32.01], [5.05, 8.99, 30.71], [-3.39, 3.81, 29.45], [-2.02, 2.63, 28.28], [-0.8, 11.91, 37.91], [0.62, 10.73, 35.74], [-1.04, 10.05, 34.57], [-0.85, 11.89, 33.29], [0.55, 10.7, 32.01], [-1.14, 10.03, 30.72], [-0.91, 11.87, 29.39], [0.45, 10.63, 28.3], [-2.65, 9.39, 37.91], [-1.23, 8.22, 35.74], [-2.89, 7.53, 34.57], [-2.69, 9.37, 33.29], [-1.29, 8.19, 32.0], [-2.96, 7.48, 30.65], [-2.77, 9.37, 29.41], [-1.34, 8.19, 28.26], [-4.49, 6.88, 37.91], [-3.08, 5.7, 35.74], [-4.74, 5.02, 34.57], [-4.54, 6.86, 33.29], [-3.13, 5.67, 32.01], [-4.82, 5.0, 30.7], [-4.64, 6.8, 29.4], [-3.16, 5.65, 28.25], [2.28, 11.41, 37.91], [3.69, 10.23, 35.74], [2.04, 9.55, 34.57], [2.23, 11.39, 33.29], [3.64, 10.2, 32.01], [1.97, 9.53, 30.69], [2.14, 11.37, 29.44], [3.56, 10.2, 28.27], [4.74, 5.36, 37.91], [-2.46, 11.24, 35.74], [-4.12, 10.56, 34.57], [4.69, 5.35, 33.29], [-2.52, 11.21, 32.02], [-4.17, 10.56, 30.69], [4.63, 5.33, 29.4], [-2.6, 11.23, 28.15], [2.9, 2.85, 37.91], [-4.31, 8.72, 35.74], [-5.97, 8.04, 34.57], [2.85, 2.83, 33.29], [-4.36, 8.69, 32.0], [-6.04, 7.96, 30.67], [2.77, 2.78, 29.45], [-4.44, 8.7, 28.28], [-7.57, 7.38, 37.91], [-6.16, 6.2, 35.74], [0.81, 12.57, 34.57], [-7.62, 7.36, 33.29], [-6.22, 6.17, 32.02], [0.75, 12.54, 30.66], [-7.68, 7.31, 29.43], [-6.22, 6.07, 28.2]], "relaxed_positions_A": [[2.88, 9.34, 6.89], [0.01, 11.8, 6.89], [0.0, 7.05, 7.19], [0.0, 9.1, 7.22], [-5.74, 4.99, 7.22], [-5.74, 4.98, 9.26], [0.0, 9.12, 9.26], [-5.75, 5.0, 11.31], [0.0, 9.09, 11.31], [0.0, 7.05, 11.32], [0.0, 11.89, 11.47], [2.87, 9.26, 11.47], [0.0, 9.26, 14.1], [-5.75, 4.84, 14.1], [-2.87, 7.05, 14.26], [2.87, 9.09, 14.27], [0.0, 12.05, 14.27], [0.0, 12.04, 16.31], [2.87, 9.1, 16.31], [0.0, 12.05, 18.36], [2.87, 9.09, 18.36], [-2.87, 7.05, 18.37], [-5.75, 4.84, 18.52], [0.0, 9.26, 18.52], [2.87, 9.26, 21.15], [0.0, 11.89, 21.15], [0.0, 7.05, 21.08], [0.03, 9.09, 21.36], [-5.72, 5.06, 21.59], [-5.98, 6.04, 23.62], [0.07, 8.41, 23.47], [-4.8, 4.86, 27.13], [-1.2, 10.01, 27.11], [0.08, 7.05, 25.93], [0.13, 11.58, 24.99], [3.13, 8.65, 25.02], [-2.87, 9.34, 6.89], [2.88, 4.75, 6.89], [-5.74, 7.05, 7.19], [-5.74, 9.1, 7.22], [5.75, 4.99, 7.22], [5.75, 4.98, 9.26], [-5.74, 9.12, 9.26], [5.75, 5.0, 11.31], [-5.75, 9.09, 11.31], [-5.75, 7.05, 11.32], [2.87, 4.84, 11.47], [-2.87, 9.26, 11.47], [-5.75, 9.26, 14.1], [5.75, 4.84, 14.1], [0.0, 0.0, 14.26], [-2.87, 9.09, 14.27], [2.87, 5.0, 14.27], [2.87, 4.99, 16.31], [-2.87, 9.1, 16.31], [2.87, 5.0, 18.36], [-2.87, 9.09, 18.36], [0.0, 0.0, 18.37], [5.75, 4.84, 18.52], [-5.75, 9.26, 18.52], [-2.87, 9.26, 21.15], [2.87, 4.84, 21.15], [-5.7, 7.07, 21.13], [-5.73, 9.13, 21.23], [5.73, 4.97, 21.23], [5.84, 5.37, 23.37], [-5.9, 8.72, 23.38], [-4.27, 10.48, 27.08], [1.28, 3.89, 27.1], [-6.21, 7.68, 25.93], [2.9, 4.74, 24.95], [-2.88, 9.13, 25.0], [0.0, 2.29, 6.89], [-2.87, 4.75, 6.89], [5.75, 7.05, 7.19], [5.75, 9.1, 7.22], [0.01, 4.99, 7.22], [0.01, 4.98, 9.26], [5.75, 9.12, 9.26], [0.0, 5.0, 11.31], [5.75, 9.09, 11.31], [5.75, 7.05, 11.32], [-2.87, 4.84, 11.47], [0.0, 2.21, 11.47], [5.75, 9.26, 14.1], [0.0, 4.84, 14.1], [2.87, 7.05, 14.26], [0.0, 2.05, 14.27], [-2.87, 5.0, 14.27], [-2.87, 4.99, 16.31], [0.0, 2.06, 16.31], [-2.87, 5.0, 18.36], [0.0, 2.05, 18.36], [2.87, 7.05, 18.37], [0.0, 4.84, 18.52], [5.75, 9.26, 18.52], [0.0, 2.21, 21.15], [-2.87, 4.84, 21.15], [5.71, 7.03, 21.11], [5.74, 9.04, 21.59], [-0.03, 5.01, 21.37], [-0.08, 5.7, 23.47], [5.98, 8.05, 23.59], [-1.8, 4.38, 27.1], [4.92, 9.11, 27.11], [6.18, 6.39, 25.91], [-3.26, 4.75, 24.85], [-0.23, 2.62, 25.05], [3.47, 8.36, 37.97], [4.89, 7.19, 35.8], [3.23, 6.5, 34.63], [3.42, 8.34, 33.35], [4.84, 7.16, 32.05], [3.2, 6.46, 30.7], [3.37, 8.31, 29.48], [4.79, 7.23, 28.27], [1.62, 5.84, 37.97], [3.04, 4.67, 35.8], [1.38, 3.99, 34.63], [1.58, 5.83, 33.35], [3.0, 4.64, 32.05], [1.34, 3.99, 30.71], [1.52, 5.81, 29.44], [2.96, 4.58, 28.3], [-0.22, 3.33, 37.97], [1.19, 2.15, 35.8], [-0.47, 1.47, 34.63], [-0.27, 3.31, 33.35], [1.15, 2.13, 32.05], [-0.5, 1.44, 30.71], [-0.32, 3.29, 29.46], [1.09, 2.13, 28.31], [6.55, 7.86, 37.97], [7.96, 6.68, 35.8], [6.31, 6.0, 34.63], [6.5, 7.84, 33.35], [7.92, 6.66, 32.05], [6.25, 5.99, 30.69], [6.46, 7.79, 29.43], [7.92, 6.66, 28.28], [0.39, 8.87, 37.97], [1.81, 7.69, 35.8], [0.15, 7.01, 34.63], [0.35, 8.85, 33.35], [1.76, 7.66, 32.06], [0.1, 6.99, 30.7], [0.3, 8.82, 29.46], [1.72, 7.63, 28.33], [-1.45, 6.35, 37.97], [-0.04, 5.17, 35.8], [-1.7, 4.49, 34.63], [-1.5, 6.33, 33.35], [-0.08, 5.15, 32.04], [-1.71, 4.49, 30.71], [-1.54, 6.3, 29.46], [-0.14, 5.08, 28.23], [-3.3, 3.83, 37.97], [-1.89, 2.66, 35.8], [5.08, 9.02, 34.63], [-3.35, 3.81, 33.35], [-1.93, 2.63, 32.05], [5.03, 8.97, 30.72], [-3.4, 3.8, 29.46], [-2.04, 2.6, 28.3], [-0.84, 11.89, 37.97], [0.58, 10.71, 35.8], [-1.08, 10.03, 34.63], [-0.89, 11.87, 33.35], [0.53, 10.69, 32.05], [-1.13, 10.02, 30.72], [-0.92, 11.88, 29.43], [0.44, 10.6, 28.32], [-2.68, 9.37, 37.97], [-1.27, 8.19, 35.8], [-2.93, 7.51, 34.63], [-2.73, 9.35, 33.35], [-1.32, 8.17, 32.05], [-2.96, 7.48, 30.7], [-2.79, 9.34, 29.44], [-1.34, 8.16, 28.27], [-4.53, 6.85, 37.97], [-3.12, 5.68, 35.8], [-4.77, 4.99, 34.63], [-4.58, 6.83, 33.35], [-3.16, 5.66, 32.04], [-4.82, 4.99, 30.72], [-4.65, 6.8, 29.44], [-3.18, 5.65, 28.28], [2.24, 11.38, 37.97], [3.65, 10.21, 35.8], [2.0, 9.52, 34.63], [2.19, 11.36, 33.35], [3.61, 10.19, 32.05], [1.96, 9.51, 30.73], [2.13, 11.36, 29.48], [3.54, 10.19, 28.3], [4.7, 5.34, 37.97], [-2.5, 11.21, 35.8], [-4.16, 10.53, 34.63], [4.66, 5.32, 33.35], [-2.55, 11.19, 32.04], [-4.21, 10.54, 30.71], [4.61, 5.32, 29.44], [-2.6, 11.18, 28.24], [2.86, 2.82, 37.97], [-4.35, 8.7, 35.8], [-6.01, 8.01, 34.63], [2.81, 2.81, 33.35], [-4.39, 8.68, 32.05], [-6.05, 7.98, 30.69], [2.76, 2.77, 29.45], [-4.44, 8.69, 28.28], [-7.61, 7.35, 37.97], [-6.2, 6.18, 35.8], [0.77, 12.55, 34.63], [-7.66, 7.34, 33.35], [-6.24, 6.16, 32.05], [0.73, 12.53, 30.7], [-7.69, 7.29, 29.45], [-6.24, 6.07, 28.25]], "largest_force_eV_per_A": 0.049}, "notes_on_the_results": {"warnings": ["The joined cell has rearranged, moving an atom of O in RbAgO by 3.0 Å, and another search could end elsewhere.", "The crystals have begun to react or mix, and the values include that. These atoms have lost at least half of their shortest bonds to their own crystal, and are bonded to the other: 6 O of RbAgO (from Ag to Ta), 3 Ag of RbAgO (from O to Ta) and 2 Rb of RbAgO (from O to Ta)."]}, "run_times": ["structure search with the learned potential PET-MAD and D3 (220 atoms): 491 s on 16 vCPUs (Intel Xeon).", "r²SCAN+rVV10 potentials and edges of a bulk crystal in our DFT code (12 atoms): 6 s on 16 vCPUs (AMD EPYC).", "HSE06 band edges of a bulk crystal in our DFT code (12 atoms): 18 s on 16 vCPUs (AMD EPYC).", "r²SCAN+rVV10 relaxation of a slab in our DFT code, 5 runs (108 to 220 atoms): 118 to 1,689 s each on 16 vCPUs (AMD EPYC, Intel Xeon).", "r²SCAN+rVV10 single point of a slab in our DFT code, 2 runs (220 atoms): 441 to 744 s each on 60 vCPUs (Intel Xeon).", "r²SCAN+rVV10 single point of a slab in our DFT code, 3 runs (108 to 112 atoms): 197 to 335 s each on 16 vCPUs (Intel Xeon)."]}